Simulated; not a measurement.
{"formula": "EuNiAl9", "space_group": "P6_3/mmc", "property": "Bader charges", "method": {"name": "r²SCAN, with Bader's analysis of the density", "program": "our DFT code", "known_error": "In our tests on over 100 crystals, our DFT code's and VASP's mean charges of an element differed by 0.01 e in the median, and by about 0.3 e at most, in perchlorates, where our DFT code's match a calculation with all the electrons."}, "notes": ["Sites are numbered by element in the order of the structure's list, and are given only where an element's atoms differ by 0.05 e or more.", "A Bader charge is not an oxidation state: in a salt it's usually smaller, and in an alloy it also counts how the atoms share the space.", "Our own script averages the atoms' charges, and gives any maximum of the density on a bond between two like atoms of a non-metal or metalloid to those atoms.", "Electrons between the atoms, as in an electride, count as an atom's unless the density has a maximum there.", "The remaining notes are on the crystal's structure and ground state.", "r²SCAN puts Eu's filled 4f levels too high, which narrows the gap of a compound of divalent Eu or closes it, and its volume can be 5% too small.", "r²SCAN can choose the wrong magnetic order in a metal."], "caution": "The crystal's structure or ground state is in some doubt; see the notes after the results.", "values": {"mean_charges_e": {"Eu": 1.23, "Ni": -4.29, "Al": 0.34}, "charges_of_unlike_sites_e": {"Al1": 0.4, "Al2": 0.31}, "mean_basin_volumes_Å3": {"Eu": 21.0, "Ni": 30.0, "Al": 15.9}}, "structure": {"cell": {"a": 7.492, "c": 7.975}, "sites": [["Eu", "2b", 0, 0, 0.25], ["Ni", "2c", "1/3", "2/3", 0.25], ["Al", "6h", 0.5234, 0.0468, 0.25], ["Al", "12k", 0.2091, 0.4182, 0.0158]], "relaxed_in": "r²SCAN", "starting_structure": "a guess, made by putting other elements into another crystal's structure, and relaxing or resizing it with learned potentials"}, "ground_state": {"method": "r²SCAN", "program": "our DFT code", "energy_above_hull_meV_per_atom": 6, "magnetic_order": "antiferromagnetic", "kind_of_order_is_decided_in_this_method": false}, "notes_on_the_results": {"notes": ["The remaining notes are on the crystal's structure and ground state.", "The magnetic order is undecided, since the lowest states are too close to rank with confidence."]}, "run_times": {"this_property": ["Our DFT code, r²SCAN single point with Bader charges (44 atoms, 168 k-points, spin-polarised): 3.3 min on 16 vCPUs (Intel Xeon)."]}}